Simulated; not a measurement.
{"material": "Fd-3m Si(110) on P2₁/c SrNb₂O₆(010)", "family": "junctions of semiconductors and insulators", "design": {"substrate": "SrNb2O6", "film": "Si", "fit": 1}, "method": "One abrupt interface between two stoichiometric slabs in vacuum, at 0 K, with the film strained to the substrate. Indices are on the axes of each space group's standard setting. Each crystal was relaxed beforehand in r²SCAN+rVV10 in VASP. The learned potential PET-MAD ranked its faces and endings, and with D3 chose the arrangement, and but for magnetic metals and some other magnets set the film's thinning and inner displacements and each slab's far face, which DFT holds as they are. r²SCAN+rVV10 in our DFT code (PAW, 480 eV, dipole correction) relaxed up to 6 Å on each side of the interface, and the same atoms of each slab alone, for up to three pairs of endings. The values are those of the pair with the highest work of separation less the cost of its two cuts, which is the potential's less what the bare slabs gain in DFT. Band edges are those of the unstrained bulk crystals in HSE06, plus any spin–orbit shift from r²SCAN in VASP, lined up by the atoms' potentials in each slab's middle, and followed to the interface along any field there.", "check_against_measurements": {"summary": "The valence offsets were compared with published measurements on 103 pairs, whatever face was measured, and the conduction offsets on 40, many of them derived from measured gaps. They were 0.91 and 0.93 eV off (root mean square). Half of the valence offsets were within 0.38 eV, but 19 missed by over 1 eV, and the worst by 3.9 eV. Sorted afterwards, those with a face that is said to be made neutral by a partly filled plane, or with a warning of a field, did no better than predicting no change, and those with a gap of over 6 eV were about 1.2 eV off. The work and the dipole are unchecked. About a fifth of the library was added after this comparison: most of its magnets, ordered alloys and semimetals, every crystal of over 24 atoms, and those with Pr, Nd or a noble gas.", "properties": {"valence offset": {"bar": "missed, with a mean error in a change of 0.92 eV, against a bar of 0.35 and 1.76 for predicting no change", "least_change_taken_as_resolved": "0.95 eV"}, "conduction offset": {"bar": "missed, with a mean error in a change of 0.70 eV, against a bar of 0.35 and 1.42 for predicting no change", "least_change_taken_as_resolved": "0.95 eV"}}}, "known_limit": "Our DFT code often warns that a k-mesh, which is shifted off Γ, lacks the crystal's symmetry. For 107 bulk crystals with that warning, the HSE06 gaps were within 0.1 eV of VASP's. Its effect on the slabs is untested.", "warnings": ["Only those faces of SrNb₂O₆ that have small cells were tried, so it may have one of lower energy.", "Nothing tests how far the two crystals would react in time, or whether this interface could be grown. Other faces, endings or oxygen contents can give very different values."], "caution": "Some of these results are doubtful; see the notes after them.", "substrate": {"formula": "SrNb2O6", "space_group": "P2_1/c", "lattice_lengths_A": [7.688, 5.586, 11.003], "face": "(010)", "cells_in_the_ending": 1, "outer_planes_before_relaxing": "O₂, O₃ at 0.4 Å, SrNb₂O at 1.0 Å, SrNb₂O at 1.4 Å", "on_the_relaxed_bare_face": "each element's outermost atom lies at a depth of 0.0 Å for O, 1.0 Å for Nb and 1.1 Å for Sr", "hse06_gap_eV": 4.51, "r2scan_rvv10_gap_without_spin_orbit_coupling_eV": 3.51, "spin_orbit_coupling_included": true, "bare_ionisation_energy_eV": 7.63, "bare_electron_affinity_eV": 3.12}, "film": {"formula": "Si", "space_group": "Fd-3m", "lattice_lengths_A": [5.431, 5.431, 5.431], "face": "(110)", "cells_in_the_ending": 1, "outer_planes_before_relaxing": "Si₂, Si₂ at 1.9 Å", "note": "The lattice lengths are the unstrained crystal's, and the bare levels the strained film's.", "hse06_gap_eV": 1.12, "r2scan_rvv10_gap_without_spin_orbit_coupling_eV": 0.72, "spin_orbit_coupling_included": false, "bare_ionisation_energy_eV": 5.56, "bare_electron_affinity_eV": 4.45}, "fit": "4 cells of Si(110) on 1 of SrNb₂O₆(010), with [1-10] along [100], in 84.6 Å² and 230 atoms; the film is strained by +1.4% and +0.0% in the plane and −0.4% along its normal", "values": {"valence_offset_eV": 3.69, "conduction_offset_eV": 0.3, "work_of_separation_J_per_m2": 1.33, "shortest_distance_across_A": 1.7, "interface_dipole_eV": 1.62, "alignment": "staggered (type II), with the lower conduction edge in SrNb₂O₆ and the higher valence edge in Si"}, "standard_errors": {}, "definitions": {"valence_offset_eV": "The film's valence edge less the substrate's.", "conduction_offset_eV": "The film's conduction edge less the substrate's.", "work_of_separation_J_per_m2": "The energy to part the interface into two relaxed slabs, with the film still strained.", "shortest_distance_across_A": "The shortest distance between an atom of the substrate and one of the film.", "interface_dipole_eV": "How far joining raises the film's levels against the substrate's, from where a common vacuum level puts them."}, "search": ["the learned potential PET-MAD, with D3's dispersion, relaxed 32 placings, and has a work of separation of 1.53 J/m² for this one", "SrNb₂O₆ ends, before relaxing and in one cell of its face, in O₂, O₃ at 0.4 Å, SrNb₂O at 1.0 Å, SrNb₂O at 1.4 Å", "Si ends, before relaxing and in one cell of its face, in Si₂, Si₂ at 1.9 Å", "the far face of Si, away from the interface, is capped with hydrogen, which the count of atoms includes"], "other_endings": [], "bonding": "shortest distance across 1.70 Å (Si–O, the film's atom first); contacts within 1.17 times their covalent radii and 0.7 Å of both atoms' shortest: Si–O 5.9 per nm² at 1.70–1.74 Å, Si–Nb 1.2 per nm² at 2.70 Å, Si–Sr 3.5 per nm² at 3.02–3.45 Å", "structure": {"cell_A": [[7.688, 0.0, 0.0], [0.068, 11.002, 0.0], [0.0, 0.0, 56.0]], "symbols": "O O O O O Sr Nb O Nb Nb O Nb Sr O O O O O O O O O O Sr Nb O Nb Nb O Nb Sr O O O O O O O O O O Sr Nb O Nb Nb O Nb Sr O O O O O O O O O O Sr Nb O Nb Nb O Nb Sr O O O O O O O O O O Sr Nb O Nb Nb O Nb Sr O O O O O O O O O O Sr Nb O Nb Nb O Nb Sr O O O O O O O O O O Sr Nb O Nb Nb O Nb Sr O O O O O Si Si Si Si Si Si Si Si Si Si Si Si Si Si Si Si Si Si Si Si Si Si Si Si H H Si Si Si Si Si Si Si Si Si Si Si Si Si Si Si Si Si Si Si Si Si Si Si Si H H Si Si Si Si Si Si Si Si Si Si Si Si Si Si Si Si Si Si Si Si Si Si Si Si H H Si Si Si Si Si Si Si Si Si Si Si Si Si Si Si Si Si Si Si Si Si Si Si Si H H", "substrate_atoms": 126, "positions_from_the_learned_potential_A": [[3.73, 0.2, 6.69], [0.1, 0.2, 6.68], [5.83, 9.2, 7.03], [3.61, 3.3, 7.12], [0.25, 3.3, 7.13], [5.8, 6.05, 7.9], [4.01, 9.54, 7.68], [5.77, 1.58, 8.01], [7.74, 9.54, 7.68], [0.03, 1.71, 7.9], [1.99, 9.26, 7.57], [3.83, 1.71, 7.9], [1.95, 4.87, 8.15], [7.53, 7.68, 8.47], [4.09, 7.69, 8.48], [1.93, 1.41, 8.49], [7.54, 10.48, 9.2], [4.18, 10.47, 9.21], [4.13, 5.15, 9.36], [7.46, 5.14, 9.37], [1.95, 6.83, 9.86], [4.1, 2.29, 9.89], [7.47, 2.27, 9.9], [2.0, 10.73, 10.46], [3.75, 7.1, 10.4], [1.95, 3.94, 10.48], [7.73, 7.11, 10.42], [0.08, 3.9, 10.79], [5.8, 7.09, 10.58], [4.01, 3.91, 10.82], [5.78, 0.52, 10.78], [0.44, 8.68, 11.38], [3.5, 8.67, 11.4], [5.8, 4.04, 11.41], [0.26, 5.81, 11.83], [3.66, 5.8, 11.83], [3.59, 0.29, 12.19], [0.27, 0.29, 12.2], [5.84, 9.58, 12.62], [3.47, 3.17, 12.64], [0.4, 3.18, 12.66], [5.8, 5.93, 13.22], [4.08, 9.43, 13.23], [5.76, 1.62, 13.23], [0.15, 9.42, 13.27], [7.61, 1.59, 13.57], [1.99, 9.39, 13.6], [3.68, 1.57, 13.61], [1.95, 5.08, 13.62], [7.36, 7.82, 14.17], [4.29, 7.83, 14.2], [1.91, 1.42, 14.22], [7.49, 10.72, 14.64], [4.17, 10.72, 14.65], [4.14, 5.22, 14.99], [7.46, 5.21, 14.99], [1.95, 6.92, 15.42], [4.26, 2.33, 15.43], [7.33, 2.32, 15.46], [1.99, 10.58, 16.01], [3.71, 7.07, 16.02], [1.96, 3.88, 16.03], [7.64, 7.09, 16.06], [0.11, 3.91, 16.37], [5.8, 7.12, 16.4], [4.04, 3.93, 16.41], [5.77, 0.42, 16.41], [0.43, 8.68, 16.97], [3.5, 8.67, 17.0], [5.81, 4.08, 17.01], [0.3, 5.79, 17.43], [3.62, 5.79, 17.44], [3.59, 0.29, 17.78], [0.27, 0.29, 17.78], [5.84, 9.58, 18.21], [3.47, 3.17, 18.22], [0.4, 3.18, 18.25], [5.8, 5.93, 18.81], [4.08, 9.43, 18.81], [5.76, 1.62, 18.82], [0.15, 9.42, 18.85], [7.61, 1.59, 19.16], [1.99, 9.39, 19.19], [3.68, 1.57, 19.2], [1.95, 5.08, 19.2], [7.36, 7.82, 19.76], [4.29, 7.83, 19.79], [1.91, 1.42, 19.8], [7.49, 10.72, 20.23], [4.17, 10.72, 20.23], [4.13, 5.22, 20.62], [7.43, 5.22, 20.59], [1.94, 6.9, 21.08], [4.22, 2.33, 21.08], [7.32, 2.31, 21.09], [2.03, 10.63, 21.57], [3.74, 7.04, 21.56], [1.93, 3.96, 21.71], [7.61, 7.08, 21.59], [0.03, 3.91, 21.97], [5.79, 7.11, 22.0], [3.97, 3.9, 22.04], [5.8, 0.47, 21.98], [0.41, 8.71, 22.49], [3.65, 8.72, 22.51], [5.77, 4.08, 22.64], [0.18, 5.82, 23.06], [3.63, 5.83, 23.1], [3.73, 0.32, 23.5], [0.41, 0.35, 23.53], [5.98, 9.63, 23.81], [3.42, 3.15, 23.88], [0.41, 3.15, 23.81], [5.74, 5.96, 24.41], [4.13, 9.5, 24.23], [5.77, 1.66, 24.41], [0.29, 9.44, 24.3], [7.57, 1.67, 24.84], [2.13, 9.41, 24.42], [3.77, 1.68, 24.98], [1.82, 5.15, 24.61], [0.41, 7.93, 25.6], [4.68, 8.04, 25.53], [1.83, 1.78, 25.82], [7.41, 10.69, 25.89], [3.78, 10.67, 25.92], [6.99, 0.06, 48.09], [1.23, 1.4, 48.09], [1.27, 8.3, 46.2], [7.04, 9.66, 46.21], [6.99, 0.04, 44.3], [1.22, 1.41, 44.3], [1.27, 8.29, 42.4], [7.04, 9.66, 42.4], [6.98, 0.04, 40.48], [1.22, 1.41, 40.48], [1.27, 8.29, 38.57], [7.04, 9.66, 38.57], [6.98, 0.04, 36.66], [1.22, 1.41, 36.66], [1.27, 8.29, 34.74], [7.04, 9.66, 34.75], [6.98, 0.04, 32.83], [1.22, 1.41, 32.83], [1.26, 8.23, 30.87], [7.05, 9.64, 30.94], [6.95, 0.18, 29.18], [1.22, 1.47, 29.1], [1.1, 8.41, 27.14], [6.99, 9.86, 27.32], [7.07, 10.22, 49.32], [1.23, 2.25, 49.32], [7.03, 5.56, 48.09], [1.26, 6.9, 48.09], [1.24, 2.8, 46.2], [7.01, 4.16, 46.21], [7.02, 5.54, 44.3], [1.26, 6.91, 44.3], [1.23, 2.79, 42.4], [7.0, 4.16, 42.4], [7.02, 5.54, 40.48], [1.26, 6.91, 40.48], [1.23, 2.79, 38.57], [7.0, 4.16, 38.57], [7.02, 5.54, 36.66], [1.26, 6.91, 36.66], [1.23, 2.79, 34.74], [7.0, 4.16, 34.75], [7.02, 5.54, 32.83], [1.26, 6.91, 32.83], [1.23, 2.85, 30.97], [7.0, 4.19, 30.9], [7.06, 5.38, 28.84], [1.26, 6.84, 28.91], [1.5, 2.81, 27.18], [7.05, 4.01, 26.84], [7.03, 4.71, 49.32], [1.26, 7.75, 49.32], [3.15, 0.06, 48.09], [5.07, 1.4, 48.09], [5.12, 8.3, 46.2], [3.2, 9.66, 46.21], [3.14, 0.04, 44.3], [5.07, 1.41, 44.3], [5.11, 8.29, 42.4], [3.19, 9.66, 42.4], [3.14, 0.04, 40.48], [5.07, 1.41, 40.48], [5.11, 8.29, 38.57], [3.19, 9.66, 38.57], [3.14, 0.04, 36.66], [5.07, 1.41, 36.66], [5.11, 8.29, 34.74], [3.19, 9.66, 34.75], [3.14, 0.04, 32.83], [5.07, 1.41, 32.83], [5.15, 8.25, 30.87], [3.2, 9.6, 30.95], [3.09, 0.1, 29.16], [5.01, 1.45, 29.13], [5.03, 8.43, 27.17], [3.16, 9.78, 27.26], [3.22, 10.22, 49.32], [5.07, 2.25, 49.32], [3.18, 5.56, 48.09], [5.11, 6.9, 48.09], [5.08, 2.8, 46.2], [3.17, 4.16, 46.21], [3.18, 5.54, 44.3], [5.1, 6.91, 44.3], [5.08, 2.79, 42.4], [3.16, 4.16, 42.4], [3.17, 5.54, 40.48], [5.1, 6.91, 40.48], [5.08, 2.79, 38.57], [3.16, 4.16, 38.57], [3.17, 5.54, 36.66], [5.1, 6.91, 36.66], [5.08, 2.79, 34.74], [3.16, 4.16, 34.75], [3.17, 5.54, 32.83], [5.1, 6.91, 32.83], [5.07, 2.85, 30.98], [3.16, 4.2, 30.94], [3.22, 5.54, 29.01], [5.18, 6.84, 28.92], [5.08, 2.62, 27.12], [3.39, 4.27, 27.08], [3.19, 4.71, 49.32], [5.1, 7.75, 49.32]], "relaxed_positions_A": [[3.73, 0.2, 6.69], [0.1, 0.2, 6.68], [5.83, 9.2, 7.03], [3.61, 3.3, 7.12], [0.25, 3.3, 7.13], [5.8, 6.05, 7.9], [4.01, 9.54, 7.68], [5.77, 1.58, 8.01], [7.74, 9.54, 7.68], [0.03, 1.71, 7.9], [1.99, 9.26, 7.57], [3.83, 1.71, 7.9], [1.95, 4.87, 8.15], [7.53, 7.68, 8.47], [4.09, 7.69, 8.48], [1.93, 1.41, 8.49], [7.54, 10.48, 9.2], [4.18, 10.47, 9.21], [4.13, 5.15, 9.36], [7.46, 5.14, 9.37], [1.95, 6.83, 9.86], [4.1, 2.29, 9.89], [7.47, 2.27, 9.9], [2.0, 10.73, 10.46], [3.75, 7.1, 10.4], [1.95, 3.94, 10.48], [7.73, 7.11, 10.42], [0.08, 3.9, 10.79], [5.8, 7.09, 10.58], [4.01, 3.91, 10.82], [5.78, 0.52, 10.78], [0.44, 8.68, 11.38], [3.5, 8.67, 11.4], [5.8, 4.04, 11.41], [0.26, 5.81, 11.83], [3.66, 5.8, 11.83], [3.59, 0.29, 12.19], [0.27, 0.29, 12.2], [5.84, 9.58, 12.62], [3.47, 3.17, 12.64], [0.4, 3.18, 12.66], [5.8, 5.93, 13.22], [4.08, 9.43, 13.23], [5.76, 1.62, 13.23], [0.15, 9.42, 13.27], [7.61, 1.59, 13.57], [1.99, 9.39, 13.6], [3.68, 1.57, 13.61], [1.95, 5.08, 13.62], [7.36, 7.82, 14.17], [4.29, 7.83, 14.2], [1.91, 1.42, 14.22], [7.49, 10.72, 14.64], [4.17, 10.72, 14.65], [4.14, 5.22, 14.99], [7.46, 5.21, 14.99], [1.95, 6.92, 15.42], [4.26, 2.33, 15.43], [7.33, 2.32, 15.46], [1.99, 10.58, 16.01], [3.71, 7.07, 16.02], [1.96, 3.88, 16.03], [7.64, 7.09, 16.06], [0.11, 3.91, 16.37], [5.8, 7.12, 16.4], [4.04, 3.93, 16.41], [5.77, 0.42, 16.41], [0.43, 8.68, 16.97], [3.5, 8.67, 17.0], [5.81, 4.08, 17.01], [0.3, 5.79, 17.43], [3.62, 5.79, 17.44], [3.59, 0.29, 17.78], [0.27, 0.29, 17.78], [5.84, 9.58, 18.21], [3.47, 3.17, 18.22], [0.4, 3.18, 18.25], [5.8, 5.93, 18.81], [4.08, 9.43, 18.81], [5.76, 1.62, 18.82], [0.15, 9.42, 18.85], [7.61, 1.59, 19.16], [1.99, 9.39, 19.19], [3.68, 1.57, 19.2], [1.95, 5.08, 19.2], [7.36, 7.82, 19.76], [4.29, 7.83, 19.79], [1.91, 1.42, 19.8], [7.49, 10.72, 20.23], [4.17, 10.72, 20.23], [4.13, 5.2, 20.61], [7.44, 5.22, 20.57], [1.95, 6.91, 21.07], [4.21, 2.3, 21.05], [7.31, 2.3, 21.05], [2.04, 10.6, 21.59], [3.79, 7.01, 21.58], [1.92, 3.92, 21.67], [7.66, 7.05, 21.59], [-0.06, 3.91, 21.97], [5.79, 7.09, 21.99], [3.86, 3.88, 22.02], [5.8, 0.45, 22.01], [0.43, 8.7, 22.48], [3.65, 8.71, 22.49], [5.76, 4.06, 22.59], [0.19, 5.79, 23.05], [3.6, 5.8, 23.09], [3.74, 0.28, 23.49], [0.37, 0.3, 23.48], [5.98, 9.53, 23.83], [3.42, 3.16, 23.89], [0.39, 3.11, 23.78], [5.72, 5.96, 24.43], [4.08, 9.5, 24.22], [5.78, 1.66, 24.44], [0.25, 9.4, 24.29], [7.65, 1.6, 24.82], [2.13, 9.35, 24.44], [3.88, 1.69, 24.98], [1.81, 5.07, 24.64], [0.39, 7.95, 25.66], [4.67, 8.05, 25.57], [1.72, 1.88, 25.86], [7.41, 10.72, 25.89], [3.73, 10.74, 25.93], [7.0, 0.15, 48.14], [1.24, 1.49, 48.14], [1.28, 8.39, 46.26], [7.05, 9.75, 46.26], [6.99, 0.13, 44.36], [1.23, 1.5, 44.36], [1.27, 8.38, 42.45], [7.05, 9.75, 42.45], [6.99, 0.13, 40.54], [1.23, 1.5, 40.54], [1.27, 8.38, 38.63], [7.05, 9.75, 38.63], [6.99, 0.13, 36.71], [1.23, 1.5, 36.72], [1.27, 8.38, 34.8], [7.05, 9.75, 34.8], [6.99, 0.13, 32.89], [1.23, 1.5, 32.89], [1.27, 8.33, 30.92], [7.06, 9.74, 30.98], [6.94, 0.26, 29.2], [1.22, 1.57, 29.13], [1.1, 8.46, 27.16], [6.99, 9.91, 27.34], [7.08, 10.31, 49.38], [1.23, 2.34, 49.38], [7.04, 5.65, 48.14], [1.27, 6.99, 48.14], [1.25, 2.89, 46.26], [7.02, 4.25, 46.26], [7.03, 5.63, 44.36], [1.27, 7.0, 44.36], [1.24, 2.88, 42.45], [7.01, 4.25, 42.45], [7.02, 5.63, 40.54], [1.26, 7.0, 40.54], [1.24, 2.88, 38.63], [7.01, 4.25, 38.63], [7.02, 5.63, 36.71], [1.26, 7.0, 36.72], [1.24, 2.88, 34.8], [7.01, 4.25, 34.8], [7.02, 5.63, 32.89], [1.26, 7.0, 32.89], [1.24, 2.93, 31.02], [7.01, 4.28, 30.95], [7.07, 5.48, 28.9], [1.27, 6.93, 28.97], [1.47, 2.91, 27.22], [7.06, 4.13, 26.9], [7.04, 4.81, 49.38], [1.27, 7.84, 49.38], [3.16, 0.15, 48.14], [5.08, 1.49, 48.14], [5.13, 8.39, 46.26], [3.21, 9.75, 46.26], [3.15, 0.13, 44.36], [5.08, 1.5, 44.36], [5.12, 8.38, 42.45], [3.2, 9.75, 42.45], [3.15, 0.13, 40.54], [5.07, 1.5, 40.54], [5.12, 8.38, 38.63], [3.2, 9.75, 38.63], [3.15, 0.13, 36.71], [5.07, 1.5, 36.72], [5.12, 8.38, 34.8], [3.2, 9.75, 34.8], [3.15, 0.13, 32.89], [5.07, 1.5, 32.89], [5.15, 8.34, 30.92], [3.2, 9.69, 30.98], [3.09, 0.18, 29.19], [5.01, 1.55, 29.15], [5.02, 8.5, 27.18], [3.16, 9.86, 27.28], [3.23, 10.31, 49.38], [5.08, 2.34, 49.38], [3.19, 5.65, 48.14], [5.12, 6.99, 48.14], [5.09, 2.89, 46.26], [3.18, 4.25, 46.26], [3.18, 5.63, 44.36], [5.11, 7.0, 44.36], [5.09, 2.88, 42.45], [3.17, 4.25, 42.45], [3.18, 5.63, 40.54], [5.11, 7.0, 40.54], [5.09, 2.88, 38.63], [3.17, 4.25, 38.63], [3.18, 5.63, 36.71], [5.11, 7.0, 36.72], [5.09, 2.88, 34.8], [3.17, 4.25, 34.8], [3.18, 5.63, 32.89], [5.11, 7.0, 32.89], [5.07, 2.93, 31.02], [3.16, 4.29, 30.99], [3.23, 5.63, 29.06], [5.19, 6.94, 28.97], [5.08, 2.74, 27.16], [3.37, 4.36, 27.12], [3.2, 4.81, 49.38], [5.11, 7.84, 49.38]], "largest_force_eV_per_A": 0.069}, "notes_on_the_results": {"warnings": ["Alone, the slab of Si has states deep in its gap, as a face that isn't fully reconstructed does. Its bare levels, the dipole and the work may therefore be far from a real surface's, and so may the line-up where the crystals hardly bond.", "The joined cell has next to no gap in r²SCAN, so the offsets depend on how the states there are filled.", "Alone, the slab of SrNb₂O₆ has rearranged, moving an atom of Sr by 1.6 Å. Its bare levels are that slab's, and the work is measured against it."]}, "run_times": ["structure search with the learned potential PET-MAD and D3 (230 atoms): 474 s on 16 vCPUs (Intel Xeon).", "r²SCAN+rVV10 potentials and edges of a bulk crystal in our DFT code, 2 runs (2 to 36 atoms): 5 to 17 s each on 16 vCPUs (AMD EPYC, Intel Xeon).", "HSE06 band edges of a bulk crystal in our DFT code (36 atoms): 12 s on 60 vCPUs (AMD EPYC).", "HSE06 band edges of a bulk crystal in our DFT code (2 atoms): 6 s on 16 vCPUs (Intel Xeon).", "r²SCAN+rVV10 relaxation of a slab in our DFT code, 3 runs (104 to 230 atoms): 66 to 1,166 s each on 16 vCPUs (AMD EPYC, Intel Xeon).", "r²SCAN+rVV10 single point of a slab in our DFT code, 3 runs (104 to 230 atoms): 31 to 352 s each on 16 vCPUs (AMD EPYC)."]}